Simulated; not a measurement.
{"formula": "Fr2NaCuF6", "space_group": "Fm-3m", "property": "magnetic ground state among collinear orders", "method": {"name": "r²SCAN", "program": "dft", "known_error": "On insulators without a U in our tests, it told rightly whether a magnet has a net moment or is an antiferromagnet in 124 of 135, missed measured ordered moments by 0.4 μB on average, and gave an order to 9 of 22 that really have none."}, "notes": ["The moments are spins alone, and a site's is that within a sphere whose radius is about 0.4 of its atom's shortest bond.", "The values with spin–orbit coupling rest on a further run, with no atom moved and the spins started along c. All the others leave it out.", "Nearly all the compounds of Fr from which the hull is built are copies of like elements' compounds, so a missing competing phase is likelier than usual.", "With spin–orbit coupling a gap in r²SCAN is usually too narrow, so it needn't be nearer the real one than the gap without."], "caution": "Some of these results are doubtful; see the notes after them.", "structure": {"cell": {"a": 8.812}, "sites": [["Fr", "8c", 0.25, 0.25, 0.25], ["Na", "4a", 0, 0, 0], ["Cu", "4b", 0.5, 0.5, 0.5], ["F", "24e", 0.282, 0, 0]], "relaxed_in": "r²SCAN", "starting_structure": "a guess, made by putting other elements into another crystal's structure, with its cell estimated from like compounds, by learned potentials and a fit to DFT's volumes"}, "values": {"magnetic_order": "antiferromagnetic", "kind_of_order_is_decided_in_this_method": true, "net_moment_μB_per_formula_unit": 0.0, "site_moments_μB": {"Cu": [1.21, -1.21], "F": [0.13, -0.13]}, "with_spin_orbit": {"sizes_of_spin_moments_μB": {"Cu": 1.21}}, "without_it_on_the_same_k_points": {"sizes_of_spin_moments_μB": {"Cu": 1.21}}, "list_of_orders": [{"order": "the ground state's order (spins opposed in 2/3 of the Cu–Cu pairs at 6.23 Å)", "energy_meV_per_magnetic_atom": -1.6}, {"order": "spins opposed in half of the Cu–Cu pairs at 6.23 Å", "energy_meV_per_magnetic_atom": -1.2}, {"order": "parallel spins", "energy_meV_per_magnetic_atom": 0}, {"order": "no moments", "energy_meV_per_magnetic_atom": 1172}]}, "ground_state": {"method": "r²SCAN", "program": "dft", "energy_above_hull_meV_per_atom": 0}, "notes_on_the_results": {"notes": ["By their coarse meshes of k-points, the list's energies can be several meV off.", "Spins are opposed in 2/3 of the Cu–Cu pairs at 6.23 Å and in none at 8.81 Å. The spins form alternating (100) layers, 4.4 Å apart. With its spins parallel, the net moment is 2.00 μB per formula unit, which counts the spin outside the spheres too.", "This is the lowest state found from four collinear starts. The list's distances and energies, per Cu, are from rougher runs with fewer k-points, on the structure relaxed from parallel spins. With the full k-points, and relaxed only where that promised a gain, this state lies 1.5 meV per Cu below parallel spins. Relaxing this order promised next to no gain, so its structure is the one to which the parallel start relaxed. In the list, the state at +1172 is a metal.", "Without a U, the gap in r²SCAN of a compound with moments on an open d shell can be several times too narrow."]}}